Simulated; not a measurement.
{"formula": "La3Si2O8F", "space_group": "C2/c", "property": "elastic stiffness", "method": {"name": "r²SCAN, from the stresses under strains of about 1% with the atoms relaxed, at 0 K", "program": "dft", "known_error": "In our tests of r²SCAN on semiconductors and insulators without moments, the bulk modulus was typically 6% from the measured one (167 crystals), and the shear modulus 4%, mostly too high (57)."}, "notes": ["The constants are the independent ones, in Voigt's notation, with x along a and y in the plane of a and b.", "The first three moduli are a polycrystal's, as Hill's means of Reuss's and Voigt's bounds, and they give the sound speeds and the Debye temperature. The hydrostatic bulk modulus is a single crystal's, in the limit of zero pressure. The minimum conductivity is Cahill's estimate of what vibrations alone would carry in the same solid fully disordered, at high temperature, and isn't the crystal's.", "An elastically stable crystal can still have unstable vibrations.", "The remaining notes are on the crystal's structure and ground state.", "The gap in r²SCAN is typically 20 to 30% too narrow, by our tests."], "structure": {"cell": {"a": 13.659, "b": 6.514, "c": 8.976, "beta": 96.99}, "sites": [["La", "4e", 0, 0.1039, 0.25], ["La", "8f", 0.1722, 0.4005, 0.6785], ["Si", "8f", 0.1595, 0.046, 0.0237], ["O", "8f", 0.0763, 0.1318, 0.5392], ["O", "8f", 0.1422, 0.2355, 0.1349], ["O", "8f", 0.1526, 0.1022, 0.8469], ["O", "8f", 0.2328, 0.443, 0.4223], ["F", "4e", 0, 0.4911, 0.25]], "relaxed_in": "r²SCAN", "starting_structure": "a guess, made by putting other elements into another crystal's structure, and relaxing or resizing it with learned potentials"}, "values": {"bulk_modulus_GPa": 113, "shear_modulus_GPa": 44.6, "young_modulus_GPa": 118, "poisson_ratio": 0.33, "elastically_stable": true, "elastic_constants_GPa": {"C11": 133, "C12": 78.4, "C13": 87.8, "C22": 210, "C23": 96.8, "C33": 194, "C44": 50.7, "C55": 44.7, "C66": 41.6, "C15": -16.6, "C25": -5.2, "C35": -8.2, "C46": 1.5}, "density_g_per_cm3": 5.19, "hydrostatic_bulk_modulus_GPa": 108, "bulk_modulus_bounds_GPa": [108, 118], "shear_modulus_bounds_GPa": [43.5, 45.7], "universal_anisotropy_index": 0.35, "bulk_over_shear_modulus": 2.54, "young_moduli_along_x_y_z_GPa": [82.6, 149, 124], "linear_compressibilities_along_x_y_z_per_TPa": [5.5, 1.94, 1.81], "longitudinal_sound_speed_km_per_s": 5.77, "transverse_sound_speed_km_per_s": 2.93, "mean_sound_speed_km_per_s": 3.29, "debye_temperature_K": 404, "minimum_lattice_thermal_conductivity_W_per_m_K": 1.1}, "ground_state": {"method": "r²SCAN", "program": "dft", "energy_above_hull_meV_per_atom": 0, "magnetic_order": "none"}, "run_times": {"this_property": ["r²SCAN relaxation in a fixed cell for the elastic constants, 9 runs (28 atoms, 50 k-points): from 14 s (3 steps) to 38 s (6 steps) on 16 vCPUs (AMD EPYC), summing to 3.8 min."]}}